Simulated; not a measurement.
{"material": "P-4m2 AlInAs₂(100) [zincblende (110)] on P6₃mc CuI(11-20)", "family": "junctions of semiconductors and insulators", "design": {"substrate": "CuI P6_3mc", "film": "AlInAs2", "fit": 1}, "method": "One abrupt interface between two stoichiometric slabs in vacuum, at 0 K, with the film strained to the substrate. Indices are on the axes of each space group's standard setting. Each crystal was relaxed beforehand in r²SCAN+rVV10 in VASP. The learned potential PET-MAD ranked its faces and endings, and with D3 chose the arrangement, and but for magnetic metals and some other magnets set the film's thinning and inner displacements and each slab's far face, which DFT holds as they are. r²SCAN+rVV10 in our DFT code (PAW, 480 eV, dipole correction) relaxed up to 6 Å on each side of the interface, and the same atoms of each slab alone, for up to three pairs of endings. The values are those of the pair with the highest work of separation less the cost of its two cuts, which is the potential's less what the bare slabs gain in DFT. Band edges are those of the unstrained bulk crystals in HSE06, plus any spin–orbit shift from r²SCAN in VASP, lined up by the atoms' potentials in each slab's middle, and followed to the interface along any field there.", "check_against_measurements": {"summary": "The valence offsets were compared with published measurements on 103 pairs, whatever face was measured, and the conduction offsets on 40, many of them derived from measured gaps. They were 0.91 and 0.93 eV off (root mean square). Half of the valence offsets were within 0.38 eV, but 19 missed by over 1 eV, and the worst by 3.9 eV. Sorted afterwards, those with a face that is said to be made neutral by a partly filled plane, or with a warning of a field, did no better than predicting no change, and those with a gap of over 6 eV were about 1.2 eV off. The work and the dipole are unchecked. About a fifth of the library was added after this comparison: most of its magnets, ordered alloys and semimetals, every crystal of over 24 atoms, and those with Pr, Nd or a noble gas.", "properties": {"valence offset": {"bar": "missed, with a mean error in a change of 0.92 eV, against a bar of 0.35 and 1.76 for predicting no change", "least_change_taken_as_resolved": "0.95 eV"}, "conduction offset": {"bar": "missed, with a mean error in a change of 0.70 eV, against a bar of 0.35 and 1.42 for predicting no change", "least_change_taken_as_resolved": "0.95 eV"}}}, "warnings": ["Under this face, AlInAs₂'s ordered cell has planes with unlike shares of In and Al, where a random alloy's are alike. So its bare levels and the values belong to this ordering and ending, and needn't be the alloy's.", "AlInAs₂ is a small ordered cell, which stands for a crystal whose mixed atoms are usually disordered. Its gap and band edges may differ from a random one's by a few tenths of an eV.", "Nothing tests how far the two crystals would react in time, or whether this interface could be grown. Other faces, endings or oxygen contents can give very different values."], "caution": "Some of these results are doubtful; see the notes after them.", "substrate": {"formula": "CuI", "space_group": "P6_3mc", "lattice_lengths_A": [4.216, 4.216, 6.964], "face": "(11-20)", "cells_in_the_ending": 1, "outer_planes_before_relaxing": "Cu₂I₂, Cu₂I₂ at 2.1 Å", "on_the_relaxed_bare_face": "each element's outermost atom lies at a depth of 0.0 Å for I and 1.3 Å for Cu", "hse06_gap_eV": 2.59, "r2scan_rvv10_gap_without_spin_orbit_coupling_eV": 1.72, "spin_orbit_coupling_included": true, "bare_ionisation_energy_eV": 5.42, "bare_electron_affinity_eV": 2.82}, "film": {"formula": "AlInAs2", "space_group": "P-4m2", "lattice_lengths_A": [4.14, 4.14, 5.898], "face": "(100)", "cells_in_the_ending": 1, "outer_planes_before_relaxing": "AlAs, InAs at 2.1 Å", "on_the_relaxed_bare_face": "each element's outermost atom lies at a depth of 0.0 Å for As, 0.7 Å for Al and 2.2 Å for In", "note": "The lattice lengths are the unstrained crystal's, and the bare levels the strained film's.", "hse06_gap_eV": 1.4, "r2scan_rvv10_gap_without_spin_orbit_coupling_eV": 1.22, "spin_orbit_coupling_included": true, "bare_ionisation_energy_eV": 5.51, "bare_electron_affinity_eV": 4.11}, "fit": "6 cells of AlInAs₂(100) on 3 of CuI(11-20), with [011] along [1-100], in 152.6 Å² and 252 atoms; the film is strained by +2.8% and +1.2% in the plane and −1.1% along its normal", "values": {"valence_offset_eV": 0.35, "conduction_offset_eV": -0.85, "work_of_separation_J_per_m2": 0.53, "shortest_distance_across_A": 2.31, "interface_dipole_eV": 0.44, "alignment": "straddling (type I), with the lower conduction edge in AlInAs₂ and the higher valence edge in AlInAs₂"}, "standard_errors": {}, "definitions": {"valence_offset_eV": "The film's valence edge less the substrate's.", "conduction_offset_eV": "The film's conduction edge less the substrate's.", "work_of_separation_J_per_m2": "The energy to part the interface into two relaxed slabs, with the film still strained.", "shortest_distance_across_A": "The shortest distance between an atom of the substrate and one of the film.", "interface_dipole_eV": "How far joining raises the film's levels against the substrate's, from where a common vacuum level puts them."}, "search": ["the learned potential PET-MAD, with D3's dispersion, relaxed 32 placings of 2 pairs of endings, and has a work of separation of 0.51 J/m² for this one", "CuI ends, before relaxing and in one cell of its face, in Cu₂I₂, Cu₂I₂ at 2.1 Å", "AlInAs₂ ends, before relaxing and in one cell of its face, in AlAs, InAs at 2.1 Å", "AlInAs₂'s indices are on its ordered cell's axes, and its (100) is the (110) face of its parent zincblende"], "other_endings": ["in the same DFT with AlInAs₂ ending in InAs, AlAs at 2.1 Å, which ranks 0.11 J/m² behind: valence offset −0.03 eV, conduction offset −1.22 eV, dipole −0.07 eV and work of separation 0.42 J/m², with a bare ionisation energy of 5.37 eV for AlInAs₂ and As–Cu nearest across (its joined cell's furthest atom, of Cu, moved 3.29 Å; less sure, for a rearranged joined cell and a rearranged bare slab)"], "bonding": "shortest distance across 2.31 Å (As–Cu, the film's atom first); contacts within 1.17 times their covalent radii and 0.7 Å of both atoms' shortest: As–Cu 3.3 per nm² at 2.31–2.34 Å, Al–I 3.3 per nm² at 2.66–2.80 Å", "structure": {"cell_A": [[0.0, 7.302, 0.0], [-20.892, 0.0, 0.0], [0.0, 0.0, 56.0]], "symbols": "Cu Cu I I Cu Cu I I Cu Cu I I Cu Cu I I Cu Cu I I Cu Cu I I Cu Cu I I Cu Cu I I Cu Cu I I Cu Cu I I Cu Cu I I Cu Cu I I Cu Cu I I Cu Cu I I Cu Cu I I Cu Cu I I Cu Cu I I Cu Cu I I Cu Cu I I Cu Cu I I Cu Cu I I Cu Cu I I Cu Cu I I Cu Cu I I Cu Cu I I Cu Cu I I Cu Cu I I In As Al As In As Al As In As Al As In As Al As In As Al As In As Al As In As Al As In As Al As In As Al As In As Al As In As Al As In As Al As In As Al As In As Al As In As Al As In As Al As In As Al As In As Al As In As Al As In As Al As In As Al As In As Al As In As Al As In As Al As In As Al As In As Al As In As Al As In As Al As In As Al As In As Al As In As Al As In As Al As In As Al As In As Al As In As Al As In As Al As", "substrate_atoms": 108, "positions_from_the_learned_potential_A": [[-13.95, 4.19, 8.42], [-10.47, 3.12, 8.4], [-9.13, 4.86, 7.14], [-12.62, 2.45, 7.14], [-13.83, 1.65, 9.19], [-10.35, 5.67, 9.19], [-9.34, 1.03, 9.36], [-12.82, 6.29, 9.36], [-13.83, 4.87, 11.22], [-10.35, 2.44, 11.22], [-9.45, 4.84, 11.47], [-12.93, 2.47, 11.48], [-13.93, 1.22, 13.5], [-10.44, 6.09, 13.5], [-9.55, 1.22, 13.5], [-13.03, 6.09, 13.5], [-13.93, 4.87, 15.61], [-10.44, 2.43, 15.61], [-9.55, 4.87, 15.61], [-13.03, 2.43, 15.61], [-13.93, 1.22, 17.72], [-10.44, 6.09, 17.72], [-9.55, 1.22, 17.72], [-13.03, 6.09, 17.72], [-13.9, 4.9, 19.85], [-10.49, 2.72, 19.6], [-9.56, 5.14, 19.95], [-13.04, 2.44, 19.84], [-13.85, 1.18, 22.0], [-10.39, 6.63, 21.96], [-9.42, 1.74, 21.75], [-12.92, 6.05, 21.97], [-13.62, 4.92, 24.27], [-10.12, 2.15, 24.28], [-9.19, 6.75, 24.37], [-12.85, 2.35, 24.11], [-6.98, 4.19, 8.42], [-3.51, 3.12, 8.4], [-2.16, 4.86, 7.14], [-5.65, 2.45, 7.14], [-6.86, 1.65, 9.19], [-3.38, 5.67, 9.19], [-2.38, 1.03, 9.36], [-5.86, 6.29, 9.36], [-6.86, 4.87, 11.22], [-3.38, 2.44, 11.22], [-2.48, 4.84, 11.47], [-5.96, 2.47, 11.48], [-6.96, 1.22, 13.5], [-3.48, 6.09, 13.5], [-2.58, 1.22, 13.5], [-6.06, 6.09, 13.5], [-6.96, 4.87, 15.61], [-3.48, 2.43, 15.61], [-2.58, 4.87, 15.61], [-6.06, 2.43, 15.61], [-6.96, 1.22, 17.72], [-3.48, 6.09, 17.72], [-2.58, 1.22, 17.72], [-6.06, 6.09, 17.72], [-7.02, 5.02, 19.86], [-3.44, 2.22, 20.06], [-2.52, 4.66, 19.65], [-6.02, 2.63, 19.73], [-6.73, 1.69, 22.07], [-3.46, 5.5, 21.95], [-2.49, 0.65, 21.89], [-5.93, 6.52, 21.73], [-6.39, 0.14, 24.09], [-4.29, 2.57, 22.45], [-2.42, 3.91, 23.66], [-6.38, 3.65, 23.74], [-0.02, 4.19, 8.42], [-17.44, 3.12, 8.4], [-16.09, 4.86, 7.14], [-19.58, 2.45, 7.14], [-20.79, 1.65, 9.19], [-17.31, 5.67, 9.19], [-16.3, 1.03, 9.36], [-19.79, 6.29, 9.36], [-20.79, 4.87, 11.22], [-17.31, 2.44, 11.22], [-16.41, 4.84, 11.47], [-19.89, 2.47, 11.48], [-20.89, 1.22, 13.5], [-17.41, 6.09, 13.5], [-16.51, 1.22, 13.5], [-19.99, 6.09, 13.5], [-20.89, 4.87, 15.61], [-17.41, 2.43, 15.61], [-16.51, 4.87, 15.61], [-19.99, 2.43, 15.61], [-20.89, 1.22, 17.72], [-17.41, 6.09, 17.72], [-16.51, 1.22, 17.72], [-19.99, 6.09, 17.72], [-20.83, 4.53, 19.62], [-17.41, 2.41, 19.84], [-16.49, 4.84, 19.85], [-19.98, 2.08, 20.0], [-20.79, 0.65, 22.08], [-17.4, 6.11, 22.0], [-16.44, 1.2, 21.94], [-19.92, 5.45, 21.86], [-20.73, 4.08, 23.95], [-17.22, 0.09, 24.27], [-16.31, 4.86, 24.11], [-19.83, 0.67, 24.53], [-0.1, 2.03, 48.23], [-20.03, 7.0, 48.86], [-20.73, 6.02, 46.72], [-19.76, 3.72, 46.68], [-20.74, 2.37, 44.59], [-19.93, 7.14, 44.63], [-20.73, 6.03, 42.57], [-19.76, 3.72, 42.57], [-20.74, 2.38, 40.52], [-19.92, 7.17, 40.52], [-20.73, 6.03, 38.48], [-19.76, 3.72, 38.48], [-20.74, 2.38, 36.43], [-19.92, 7.17, 36.43], [-20.73, 6.03, 34.38], [-19.76, 3.72, 34.38], [-20.74, 2.38, 32.34], [-19.92, 7.17, 32.34], [-20.75, 6.09, 30.3], [-19.78, 3.79, 30.28], [-20.7, 2.57, 28.12], [-19.86, 0.07, 28.38], [-20.78, 6.23, 26.46], [-19.77, 4.0, 26.04], [-3.58, 4.46, 48.23], [-2.62, 2.14, 48.86], [-3.32, 1.15, 46.72], [-2.35, 6.15, 46.68], [-3.33, 4.8, 44.59], [-2.52, 2.27, 44.63], [-3.32, 1.17, 42.57], [-2.35, 6.16, 42.57], [-3.33, 4.82, 40.52], [-2.51, 2.3, 40.52], [-3.32, 1.17, 38.48], [-2.35, 6.16, 38.48], [-3.33, 4.82, 36.43], [-2.51, 2.3, 36.43], [-3.32, 1.17, 34.38], [-2.35, 6.16, 34.38], [-3.33, 4.82, 32.34], [-2.51, 2.3, 32.34], [-3.32, 1.19, 30.31], [-2.38, 6.18, 30.27], [-3.31, 4.98, 28.09], [-2.47, 2.49, 28.33], [-3.44, 0.98, 26.74], [-2.31, 6.33, 26.04], [-10.55, 2.03, 48.23], [-9.58, 7.0, 48.86], [-10.28, 6.02, 46.72], [-9.31, 3.72, 46.68], [-10.3, 2.37, 44.59], [-9.48, 7.14, 44.63], [-10.28, 6.03, 42.57], [-9.32, 3.72, 42.57], [-10.29, 2.38, 40.52], [-9.47, 7.17, 40.52], [-10.28, 6.03, 38.48], [-9.32, 3.72, 38.48], [-10.29, 2.38, 36.43], [-9.47, 7.17, 36.43], [-10.28, 6.03, 34.38], [-9.32, 3.72, 34.38], [-10.29, 2.38, 32.34], [-9.47, 7.17, 32.34], [-10.3, 5.94, 30.36], [-9.31, 3.65, 30.27], [-10.31, 2.22, 28.26], [-9.49, 7.01, 28.33], [-10.38, 5.67, 26.48], [-9.42, 3.4, 26.11], [-7.07, 6.9, 48.23], [-6.1, 4.57, 48.86], [-6.8, 3.59, 46.72], [-5.83, 1.28, 46.68], [-6.82, 7.24, 44.59], [-6.0, 4.71, 44.63], [-6.8, 3.6, 42.57], [-5.83, 1.29, 42.57], [-6.81, 7.25, 40.52], [-5.99, 4.74, 40.52], [-6.8, 3.6, 38.48], [-5.83, 1.29, 38.48], [-6.81, 7.25, 36.43], [-5.99, 4.74, 36.43], [-6.8, 3.6, 34.38], [-5.83, 1.29, 34.38], [-6.81, 7.25, 32.34], [-5.99, 4.74, 32.34], [-6.79, 3.53, 30.29], [-5.84, 1.22, 30.25], [-6.84, 7.05, 28.25], [-5.97, 4.58, 28.19], [-6.96, 3.17, 26.4], [-5.83, 0.99, 26.17], [-14.03, 4.46, 48.23], [-13.06, 2.14, 48.86], [-13.76, 1.15, 46.72], [-12.79, 6.15, 46.68], [-13.78, 4.8, 44.59], [-12.96, 2.27, 44.63], [-13.77, 1.17, 42.57], [-12.8, 6.16, 42.57], [-13.77, 4.82, 40.52], [-12.95, 2.3, 40.52], [-13.77, 1.17, 38.48], [-12.8, 6.16, 38.48], [-13.77, 4.82, 36.43], [-12.95, 2.3, 36.43], [-13.77, 1.17, 34.38], [-12.8, 6.16, 34.38], [-13.77, 4.82, 32.34], [-12.95, 2.3, 32.34], [-13.79, 1.14, 30.32], [-12.81, 6.14, 30.29], [-13.77, 4.81, 28.21], [-12.96, 2.28, 28.3], [-13.83, 1.03, 26.39], [-12.82, 6.07, 26.11], [-17.51, 6.9, 48.23], [-16.54, 4.57, 48.86], [-17.24, 3.59, 46.72], [-16.27, 1.28, 46.68], [-17.26, 7.24, 44.59], [-16.45, 4.71, 44.63], [-17.25, 3.6, 42.57], [-16.28, 1.29, 42.57], [-17.26, 7.25, 40.52], [-16.43, 4.74, 40.52], [-17.25, 3.6, 38.48], [-16.28, 1.29, 38.48], [-17.26, 7.25, 36.43], [-16.43, 4.74, 36.43], [-17.25, 3.6, 34.38], [-16.28, 1.29, 34.38], [-17.26, 7.25, 32.34], [-16.43, 4.74, 32.34], [-17.27, 3.63, 30.3], [-16.28, 1.31, 30.3], [-17.21, 0.03, 28.19], [-16.42, 4.79, 28.28], [-17.31, 3.58, 26.35], [-16.29, 1.3, 26.06]], "relaxed_positions_A": [[-13.95, 4.19, 8.42], [-10.47, 3.12, 8.4], [-9.13, 4.86, 7.14], [-12.62, 2.45, 7.14], [-13.83, 1.65, 9.19], [-10.35, 5.67, 9.19], [-9.34, 1.03, 9.36], [-12.82, 6.29, 9.36], [-13.83, 4.87, 11.22], [-10.35, 2.44, 11.22], [-9.45, 4.84, 11.47], [-12.93, 2.47, 11.48], [-13.93, 1.22, 13.5], [-10.44, 6.09, 13.5], [-9.55, 1.22, 13.5], [-13.03, 6.09, 13.5], [-13.93, 4.87, 15.61], [-10.44, 2.43, 15.61], [-9.55, 4.87, 15.61], [-13.03, 2.43, 15.61], [-13.93, 1.22, 17.72], [-10.44, 6.09, 17.72], [-9.55, 1.22, 17.72], [-13.03, 6.09, 17.72], [-13.9, 4.89, 19.86], [-10.49, 2.71, 19.61], [-9.56, 5.13, 19.94], [-13.04, 2.44, 19.84], [-13.86, 1.17, 22.0], [-10.39, 6.62, 21.96], [-9.43, 1.75, 21.75], [-12.92, 6.05, 21.97], [-13.64, 4.92, 24.27], [-10.14, 2.14, 24.29], [-9.2, 6.75, 24.36], [-12.85, 2.35, 24.12], [-6.98, 4.19, 8.42], [-3.51, 3.12, 8.4], [-2.16, 4.86, 7.14], [-5.65, 2.45, 7.14], [-6.86, 1.65, 9.19], [-3.38, 5.67, 9.19], [-2.38, 1.03, 9.36], [-5.86, 6.29, 9.36], [-6.86, 4.87, 11.22], [-3.38, 2.44, 11.22], [-2.48, 4.84, 11.47], [-5.96, 2.47, 11.48], [-6.96, 1.22, 13.5], [-3.48, 6.09, 13.5], [-2.58, 1.22, 13.5], [-6.06, 6.09, 13.5], [-6.96, 4.87, 15.61], [-3.48, 2.43, 15.61], [-2.58, 4.87, 15.61], [-6.06, 2.43, 15.61], [-6.96, 1.22, 17.72], [-3.48, 6.09, 17.72], [-2.58, 1.22, 17.72], [-6.06, 6.09, 17.72], [-7.02, 5.02, 19.87], [-3.45, 2.21, 20.06], [-2.53, 4.65, 19.66], [-6.02, 2.63, 19.72], [-6.73, 1.69, 22.08], [-3.45, 5.5, 21.96], [-2.47, 0.64, 21.87], [-5.92, 6.53, 21.72], [-6.4, 0.13, 24.09], [-4.3, 2.54, 22.48], [-2.42, 3.89, 23.66], [-6.39, 3.64, 23.74], [-0.02, 4.19, 8.42], [-17.44, 3.12, 8.4], [-16.09, 4.86, 7.14], [-19.58, 2.45, 7.14], [-20.79, 1.65, 9.19], [-17.31, 5.67, 9.19], [-16.3, 1.03, 9.36], [-19.79, 6.29, 9.36], [-20.79, 4.87, 11.22], [-17.31, 2.44, 11.22], [-16.41, 4.84, 11.47], [-19.89, 2.47, 11.48], [-20.89, 1.22, 13.5], [-17.41, 6.09, 13.5], [-16.51, 1.22, 13.5], [-19.99, 6.09, 13.5], [-20.89, 4.87, 15.61], [-17.41, 2.43, 15.61], [-16.51, 4.87, 15.61], [-19.99, 2.43, 15.61], [-20.89, 1.22, 17.72], [-17.41, 6.09, 17.72], [-16.51, 1.22, 17.72], [-19.99, 6.09, 17.72], [-20.84, 4.54, 19.63], [-17.41, 2.42, 19.84], [-16.49, 4.85, 19.85], [-19.98, 2.08, 19.99], [-20.78, 0.64, 22.09], [-17.42, 6.12, 22.0], [-16.44, 1.22, 21.95], [-19.92, 5.45, 21.86], [-20.74, 4.08, 23.94], [-17.23, 0.09, 24.28], [-16.31, 4.86, 24.1], [-19.83, 0.69, 24.53], [-0.09, 2.03, 48.24], [-20.02, 7.01, 48.87], [-20.72, 6.03, 46.73], [-19.75, 3.72, 46.69], [-20.74, 2.38, 44.6], [-19.92, 7.15, 44.64], [-20.72, 6.04, 42.58], [-19.75, 3.73, 42.58], [-20.73, 2.39, 40.53], [-19.91, 7.18, 40.53], [-20.72, 6.04, 38.49], [-19.75, 3.73, 38.49], [-20.73, 2.39, 36.44], [-19.91, 7.18, 36.44], [-20.72, 6.04, 34.39], [-19.75, 3.73, 34.39], [-20.73, 2.39, 32.35], [-19.91, 7.18, 32.35], [-20.74, 6.1, 30.3], [-19.78, 3.79, 30.28], [-20.7, 2.58, 28.11], [-19.85, 0.08, 28.37], [-20.8, 6.24, 26.46], [-19.78, 4.01, 26.05], [-3.58, 4.47, 48.24], [-2.61, 2.14, 48.87], [-3.31, 1.16, 46.73], [-2.34, 6.16, 46.69], [-3.33, 4.81, 44.6], [-2.51, 2.28, 44.64], [-3.31, 1.17, 42.58], [-2.35, 6.16, 42.58], [-3.32, 4.82, 40.53], [-2.5, 2.31, 40.53], [-3.31, 1.17, 38.49], [-2.35, 6.16, 38.49], [-3.32, 4.82, 36.44], [-2.5, 2.31, 36.44], [-3.31, 1.17, 34.39], [-2.35, 6.16, 34.39], [-3.32, 4.82, 32.35], [-2.5, 2.31, 32.35], [-3.31, 1.2, 30.31], [-2.38, 6.19, 30.27], [-3.3, 5.0, 28.09], [-2.46, 2.51, 28.34], [-3.43, 0.99, 26.75], [-2.34, 6.32, 26.0], [-10.54, 2.03, 48.24], [-9.57, 7.01, 48.87], [-10.27, 6.03, 46.73], [-9.3, 3.72, 46.69], [-10.29, 2.38, 44.6], [-9.48, 7.15, 44.64], [-10.28, 6.04, 42.58], [-9.31, 3.73, 42.58], [-10.29, 2.39, 40.53], [-9.46, 7.18, 40.53], [-10.28, 6.04, 38.49], [-9.31, 3.73, 38.49], [-10.29, 2.39, 36.44], [-9.46, 7.18, 36.44], [-10.28, 6.04, 34.39], [-9.31, 3.73, 34.39], [-10.29, 2.39, 32.35], [-9.46, 7.18, 32.35], [-10.3, 5.95, 30.36], [-9.31, 3.65, 30.27], [-10.31, 2.23, 28.25], [-9.48, 7.02, 28.32], [-10.39, 5.67, 26.48], [-9.42, 3.4, 26.1], [-7.06, 6.9, 48.24], [-6.09, 4.57, 48.87], [-6.79, 3.59, 46.73], [-5.82, 1.29, 46.69], [-6.81, 7.24, 44.6], [-5.99, 4.71, 44.64], [-6.8, 3.6, 42.58], [-5.83, 1.29, 42.58], [-6.8, 7.26, 40.53], [-5.98, 4.74, 40.53], [-6.8, 3.6, 38.49], [-5.83, 1.29, 38.49], [-6.8, 7.26, 36.44], [-5.98, 4.74, 36.44], [-6.8, 3.6, 34.39], [-5.83, 1.29, 34.39], [-6.8, 7.26, 32.35], [-5.98, 4.74, 32.35], [-6.78, 3.54, 30.3], [-5.84, 1.22, 30.25], [-6.84, 7.06, 28.25], [-5.96, 4.59, 28.19], [-6.96, 3.18, 26.41], [-5.82, 1.0, 26.17], [-14.02, 4.47, 48.24], [-13.06, 2.14, 48.87], [-13.75, 1.16, 46.73], [-12.78, 6.16, 46.69], [-13.77, 4.81, 44.6], [-12.96, 2.28, 44.64], [-13.76, 1.17, 42.58], [-12.79, 6.16, 42.58], [-13.77, 4.82, 40.53], [-12.94, 2.31, 40.53], [-13.76, 1.17, 38.49], [-12.79, 6.16, 38.49], [-13.77, 4.82, 36.44], [-12.94, 2.31, 36.44], [-13.76, 1.17, 34.39], [-12.79, 6.16, 34.39], [-13.77, 4.82, 32.35], [-12.94, 2.31, 32.35], [-13.78, 1.15, 30.33], [-12.81, 6.13, 30.29], [-13.77, 4.82, 28.2], [-12.95, 2.29, 28.3], [-13.84, 1.04, 26.39], [-12.82, 6.07, 26.1], [-17.5, 6.9, 48.24], [-16.54, 4.57, 48.87], [-17.24, 3.59, 46.73], [-16.27, 1.29, 46.69], [-17.25, 7.24, 44.6], [-16.44, 4.71, 44.64], [-17.24, 3.6, 42.58], [-16.27, 1.29, 42.58], [-17.25, 7.26, 40.53], [-16.43, 4.74, 40.53], [-17.24, 3.6, 38.49], [-16.27, 1.29, 38.49], [-17.25, 7.26, 36.44], [-16.43, 4.74, 36.44], [-17.24, 3.6, 34.39], [-16.27, 1.29, 34.39], [-17.25, 7.26, 32.35], [-16.43, 4.74, 32.35], [-17.26, 3.63, 30.3], [-16.28, 1.31, 30.3], [-17.21, 0.04, 28.18], [-16.43, 4.8, 28.28], [-17.32, 3.59, 26.34], [-16.29, 1.31, 26.05]], "largest_force_eV_per_A": 0.03}, "notes_on_the_results": {"warnings": ["The joined cell has rearranged, moving an atom of Cu in CuI by 2.6 Å, and another search could end elsewhere.", "Alone, the slab of CuI has rearranged, moving an atom of Cu by 1.4 Å. Its bare levels are that slab's, and the work is measured against it.", "In the joined cell, through much of the slab of CuI, some distances between neighbours have changed by about 0.4 Å beyond any strain, so it may no longer have the structure that is named."]}, "run_times": ["structure search with the learned potential PET-MAD and D3 (252 atoms): 656 s on 16 vCPUs (AMD EPYC).", "r²SCAN+rVV10 potentials and edges of a bulk crystal in our DFT code, 2 runs (4 atoms): 4 to 6 s each on 16 vCPUs (AMD EPYC).", "HSE06 band edges of a bulk crystal in our DFT code, 2 runs (4 atoms): 7 to 8 s each on 16 vCPUs (AMD EPYC).", "r²SCAN+rVV10 relaxation of a slab in our DFT code, 5 runs (108 to 252 atoms): 102 to 2,640 s each on 16 vCPUs (AMD EPYC, Intel Xeon).", "r²SCAN+rVV10 single point of a slab in our DFT code, 2 runs (252 atoms): 616 to 710 s each on 60 vCPUs (Intel Xeon).", "r²SCAN+rVV10 single point of a slab in our DFT code, 3 runs (108 to 144 atoms): 332 to 380 s each on 16 vCPUs (Intel Xeon)."]}